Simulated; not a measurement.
{"property": "how strain changes a point defect's energies", "host": "zinc-blende CdTe", "formula": "CdTe", "defect": "a vacancy of Cd paired with an interstitial H", "symbol": "v_Cd–H_i", "method": "Plane-wave PAW DFT, in a supercell of 256 sites with one k-point away from Γ, Gaussian smearing of 0.01 eV and no symmetry, at 0 K and without vibrations, dispersion or spin–orbit coupling. Each charge starts from its own lowest site, structure and spin, which a search of many sites, rebonded shapes and random moves had found in r²SCAN and HSE06, without strain and with an older build. Other low shapes or spins were tried again here, and any that came lower was taken. HSE06 relaxed the atoms to 0.005 eV/Å without strain, and to 0.01 at each strain of the series. DD-r²SCAN and r²SCAN each moved the atoms again, without strain. Each method has its own lattice and elastic constants, and its cutoff's middle is 510 eV in HSE06, 570 eV in DD-r²SCAN and 570 eV in r²SCAN. DD-r²SCAN is a dielectric-dependent global hybrid on r²SCAN, whose 13.3% of exact exchange is the inverse of r²SCAN's optical permittivity. Each relaxed cell was searched for lower electronic states. A strained one starts from the unstrained structure and magnetic order, so another form may come lower under strain. Dipoles come from the stress less the perfect supercell's, averaged over the defect's own symmetry. Charged formation energies have Kumagai and Oba's correction, with r²SCAN's static permittivity and its slope in the strain. Their dipoles take the band edge's own slope, in place of the program's estimated offset.", "known_error": "Against measurements, and as a share of their mean size, HSE06 missed the volumes of 12 dopants in Si, Ge, GaAs and diamond by 20% on average, the pressure shifts of 16 levels in Si, Ge, GaAs and InP by 19%, and the traceless dipoles of 6 defects in Si and diamond by 26%, with every clear sign right. Most of those levels' shifts are largely the band's own. No other host was checked, and so no oxide or nitride.", "definitions": "Strain and stress are positive in tension. The conventional cell's a lies along x and its b in the plane of x and y, and tensors are listed as xx, yy, zz, yz, xz and xy. The elastic dipole is minus the formation energy's slope in the strain, with the atoms' chemical potentials fixed. The relaxation volume is that energy's slope in the pressure, where 1 Å³ is 6.24 meV/GPa. It's the crystal's change of volume at a fixed number of sites. An atom's listed neighbours are only its nearest, and may leave out bonds that are over about a tenth longer. So these volumes and the series leave out the new site that a vacancy's atom may take elsewhere, which its formation volume and enthalpy would include. A charged defect's values depend on where its electrons go, and have the Fermi level tied to the valence band's top unless they name the conduction band. Where a strain splits either edge, dipoles and slopes take its mean, while the series takes the highest valence state and the lowest conduction one. Under biaxial strain the crystal is a film on the named plane with a free face, and under uniaxial stress a bar along the named direction with free sides, both by linear elasticity. Slopes are for the printed orientation under each equivalent plane or direction. The series takes at each sign the one that lowers the energy most, as if the defect could turn. Each charge is oriented and turned by itself, so the difference of two charges' printed slopes needn't be a level's.", "notes": [], "host_crystal": {"space_group": "F-43m", "a_b_c_Å": {"HSE06": [6.564, 6.564, 6.564], "DD-r²SCAN": [6.542, 6.542, 6.542], "r²SCAN": [6.557, 6.557, 6.557]}, "volume_per_atom_Å3": {"HSE06": 35.35, "DD-r²SCAN": 34.99, "r²SCAN": 35.25}, "bulk_modulus_GPa": {"HSE06": 40, "DD-r²SCAN": 42, "r²SCAN": 40}, "elastic_constants_in_HSE06_GPa": {"C11": 52, "C12": 33, "C44": 20}, "band_gap_eV": {"HSE06": 1.5, "DD-r²SCAN": 1.83, "r²SCAN": 1.17}, "gap_under_pressure_meV_per_GPa": {"HSE06": 86.0, "DD-r²SCAN": 83.1, "r²SCAN": 79.6}, "dipole_to_add_per_unit_charge_for_the_conduction_band_in_HSE06_eV": [3.4, 3.4, 3.4, 0.0, 0.0, 0.0]}, "states": [{"charge": 1, "net_spin_μB": 0, "structure_in_HSE06": {"point_group_within_0.04_Å": "m", "in_words": "One H lies between the sites, with 1 Te at 1.66 Å. A site of Cd, which in the perfect crystal has 4 neighbours at a mean 2.84 Å, is empty, with 2 Te at 2.23 Å, 1 Te at 2.59 Å and 1 Te at 3.17 Å from its middle. The host's other largest moves are Te by 0.94 Å, Te by 0.94 Å, Cd by 0.65 Å and Cd by 0.65 Å.", "nearest_atoms_Å": ["H -0.49 0.41 0.41", "Te -1.37 1.40 1.40", "Te 2.23 0.58 -1.38", "Te 2.23 -1.38 0.58", "Te -1.04 -1.89 -1.89", "Cd 0.06 3.19 -4.06", "Cd 0.06 -4.06 3.19"]}, "Bader_charges_and_volumes_in_HSE06": "H -0.16 e and 9.4 Å³; the perfect host's Cd +0.63 e and 24.9 Å³; the perfect host's Te -0.63 e and 45.7 Å³", "elastic_dipole_eV": {"HSE06": [5.5, 1.8, 1.8, 1.1, 0.3, 0.3], "DD-r²SCAN": [5.1, 1.3, 1.3, 1.3, 0.4, 0.4], "r²SCAN": [4.7, 0.9, 0.9, 1.3, 0.4, 0.4]}, "relaxation_volume_Å3": {"HSE06": 12.5, "DD-r²SCAN": 9.7, "r²SCAN": 8.7}, "relaxation_volume_with_the_Fermi_level_at_the_conduction_band_Å3": {"HSE06": 26.2, "DD-r²SCAN": 23.0, "r²SCAN": 21.5}, "slopes_of_the_formation_energy": {"meV_per_%_of_biaxial_strain": {"(0 0 1), (0 1 0)": {"HSE06": -50, "DD-r²SCAN": -47, "r²SCAN": -43}, "(1 0 0)": {"HSE06": 35, "DD-r²SCAN": 43, "r²SCAN": 44}}, "meV_per_%_of_strain_under_uniaxial_stress": {"[1 1 0], [1 0 1]": {"HSE06": -28, "DD-r²SCAN": -28, "r²SCAN": -26}, "[1 -1 0], [1 0 -1]": {"HSE06": -21, "DD-r²SCAN": -19, "r²SCAN": -18}, "[0 1 1]": {"HSE06": 6, "DD-r²SCAN": 8, "r²SCAN": 9}, "[0 1 -1]": {"HSE06": 28, "DD-r²SCAN": 35, "r²SCAN": 35}}}}, {"charge": -1, "net_spin_μB": 0, "structure_in_HSE06": {"point_group_within_0.04_Å": "3m", "in_words": "One H lies between the sites, with 1 Te at 1.66 Å. A site of Cd, which in the perfect crystal has 4 neighbours at a mean 2.84 Å, is empty, with 3 Te at 2.58 Å and 1 Te at 3.11 Å from its middle.", "nearest_atoms_Å": ["H 0.42 -0.42 0.42", "Te 1.38 -1.38 1.38", "Te -1.90 1.90 1.08", "Te -1.90 -1.08 -1.90", "Te 1.08 1.90 -1.90"]}, "Bader_charges_and_volumes_in_HSE06": "H -0.14 e and 9.4 Å³", "elastic_dipole_eV": {"HSE06": [-4.0, -4.0, -4.0, 0.4, -0.4, 0.4], "DD-r²SCAN": [-4.6, -4.6, -4.6, 0.4, -0.4, 0.4], "r²SCAN": [-4.7, -4.7, -4.7, 0.4, -0.4, 0.4]}, "relaxation_volume_Å3": {"HSE06": -16.2, "DD-r²SCAN": -17.5, "r²SCAN": -18.5}, "relaxation_volume_with_the_Fermi_level_at_the_conduction_band_Å3": {"HSE06": -30.0, "DD-r²SCAN": -30.8, "r²SCAN": -31.2}, "slopes_of_the_formation_energy": {"meV_per_%_of_biaxial_strain": {"(0 0 1), (0 1 0), (1 0 0)": {"HSE06": 28, "DD-r²SCAN": 30, "r²SCAN": 30}}, "meV_per_%_of_strain_under_uniaxial_stress": {"[1 1 0], [1 0 -1], [0 1 1]": {"HSE06": 10, "DD-r²SCAN": 11, "r²SCAN": 11}, "[1 -1 0], [0 1 -1], [1 0 1]": {"HSE06": 18, "DD-r²SCAN": 19, "r²SCAN": 19}}}}], "levels": [{"transition": "(+1/-1)", "notes": ["In r²SCAN it lies outside the gap."], "above_the_valence_band_eV": {"HSE06": 0.3, "DD-r²SCAN": 0.3, "r²SCAN": -0.02}, "growth_of_its_distance_from_the_valence_band_meV_per_GPa": {"HSE06": -89, "DD-r²SCAN": -85, "r²SCAN": -85}, "growth_of_its_distance_from_the_conduction_band_meV_per_GPa": {"HSE06": 175, "DD-r²SCAN": 168, "r²SCAN": 164}}], "agreement_of_the_methods": "Each of the defect's volumes and slopes has 3 methods. Of the 15 that aren't close to zero, they agree on every sign, and their range is a median 12% of the largest size. They agree on the order of the charges' volumes.", "series_in_HSE06": {"hydrostatic_pressure": {"volume_change_%": [-1.5, 0.0, 1.5], "pressure_GPa": [0.61, 0.0, -0.57], "band_gap_eV": [1.553, 1.501, 1.45], "charge_+1": {"change_in_formation_energy_meV": [38, 0, -55], "the_same_at_the_conduction_band_meV": [90, 0, -106], "mean_distance_from_H_to_its_1_nearest_Te_Å": [1.662, 1.662, 1.661], "mean_distance_from_an_empty_site_of_Cd_to_its_neighbours_Å": [2.513, 2.554, 2.598]}, "charge_-1": {"change_in_formation_energy_meV": [-70, 0, 51], "mean_distance_from_H_to_its_1_nearest_Te_Å": [1.663, 1.663, 1.662], "mean_distance_from_an_empty_site_of_Cd_to_its_neighbours_Å": [2.66, 2.711, 2.765]}, "(+1/-1)_above_the_valence_band_eV": [0.246, 0.301, 0.354]}, "biaxial_strain_on_(0 0 1)_unless_another_is_named": {"strain_%": [-2.0, -1.0, 0.0, 1.0, 2.0], "stress_GPa": [-0.88, -0.43, 0.0, 0.41, 0.79], "volume_change_per_unit_strain": 0.7, "band_gap_eV": [1.487, 1.497, 1.501, 1.428, 1.357], "rise_of_the_valence_top_beyond_its_mean_slope_meV": [56, 27, 0, 48, 92], "what_spin–orbit_coupling_would_add_to_that_rise_meV": [2, 1, 0, -23, -42], "charge_+1": {"plane": ["(1 0 0)", "(1 0 0)", null, "(0 0 1)", "(0 0 1)"], "change_in_formation_energy_meV": [-45, -16, 0, -7, -28], "the_same_at_the_conduction_band_meV": [-59, -20, 0, -80, -172], "mean_distance_from_H_to_its_1_nearest_Te_Å": [1.665, 1.663, 1.662, 1.662, 1.662], "mean_distance_from_an_empty_site_of_Cd_to_its_neighbours_Å": [2.539, 2.547, 2.554, 2.581, 2.609]}, "charge_-1": {"change_in_formation_energy_meV": [-132, -60, 0, -25, -54], "mean_distance_from_H_to_its_1_nearest_Te_Å": [1.664, 1.663, 1.663, 1.662, 1.662], "mean_distance_from_an_empty_site_of_Cd_to_its_neighbours_Å": [2.667, 2.688, 2.711, 2.738, 2.765]}, "(+1/-1)_above_the_valence_band_eV": [0.257, 0.278, 0.301, 0.292, 0.288]}, "uniaxial_stress_along_[1 1 0]_unless_another_is_named": {"strain_%": [-1.0, 0.0, 1.0], "stress_GPa": [-0.42, 0.0, 0.41], "volume_change_per_unit_strain": 0.35, "band_gap_eV": [1.472, 1.501, 1.465], "rise_of_the_valence_top_beyond_its_mean_slope_meV": [40, 0, 24], "what_spin–orbit_coupling_would_add_to_that_rise_meV": [-18, 0, -5], "charge_+1": {"direction": ["[0 1 -1]", null, "[1 1 0]"], "change_in_formation_energy_meV": [8, 0, -8], "the_same_at_the_conduction_band_meV": [-21, 0, -44], "mean_distance_from_H_to_its_1_nearest_Te_Å": [1.661, 1.662, 1.661], "mean_distance_from_an_empty_site_of_Cd_to_its_neighbours_Å": [2.558, 2.554, 2.566]}, "charge_-1": {"direction": ["[1 -1 0]", null, "[1 1 0]"], "change_in_formation_energy_meV": [-60, 0, -15], "mean_distance_from_H_to_its_1_nearest_Te_Å": [1.663, 1.663, 1.663], "mean_distance_from_an_empty_site_of_Cd_to_its_neighbours_Å": [2.7, 2.711, 2.722]}, "(+1/-1)_above_the_valence_band_eV": [0.267, 0.301, 0.297]}}, "run_times": ["r²SCAN relaxation and search for lower states of the perfect supercell, in the DFT code (256 atoms): 602 s on 32 vCPUs (AMD EPYC).", "r²SCAN relaxation, in the DFT code, 2 runs (256 atoms): 630 to 692 s each on 32 vCPUs (Intel Xeon).", "HSE06 relaxation and search for lower states of the perfect supercell, in the DFT code (256 atoms): 231 s on one H200.", "HSE06 relaxation and search for lower states, in the DFT code, 2 runs (256 atoms): 278 to 284 s each on one H100.", "HSE06 relaxations and searches for lower states under strain of the perfect supercell, in the DFT code, 4 runs (256 atoms): 427 to 849 s each on one H200.", "HSE06 relaxations and searches for lower states under strain of the perfect supercell, in the DFT code, 2 runs (256 atoms): 517 to 987 s each on one H100.", "HSE06 relaxations and searches for lower states under strain, in the DFT code, 2 runs (256 atoms): 2,147 to 2,157 s each on one H100.", "DD-r²SCAN relaxation and search for lower states of the perfect supercell, in the DFT code (256 atoms): 334 s on one H200.", "DD-r²SCAN relaxation and search for lower states, in the DFT code, 2 runs (256 atoms): 412 to 418 s each on one H100.", "r²SCAN relaxation and search for lower states, in the DFT code, 2 runs (256 atoms): 1,390 to 1,410 s each on 32 vCPUs (AMD EPYC 9755)."]}